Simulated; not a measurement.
{"material": "amorphous Si₆₆Y₃₄ oxide", "family": "silicate, aluminate and oxynitride glasses", "design": {"Al": 0, "Mg": 0, "Sr": 0, "La": 0, "Y": 34, "Sc": 0, "Ta": 0, "Ti": 0, "nitrogen": 0}, "nominal_atomic_percent": {"Si": 23.32, "Y": 12.01, "O": 64.66}, "method": "One small cell of this glass, which a learned potential quenched from the melt. r²SCAN in the DFT code relaxed the atoms without spin, in a cell whose volume the potential had set, and HSE06 was run on the result. A gap lies between a cell's highest filled and lowest empty levels at Γ, so tail and defect states count. The formation energy is from the elements' crystals and O₂ and N₂ molecules, with no correction. The quench is many orders of magnitude faster than any real melt's, and the glass has no hydrogen or pores, so a deposited film may be denser or lighter. This composition may crystallise or unmix when it is really melted.", "check_against_measurements": "None of these values has been checked against measurements.", "atoms_in_the_cell": {"O": 53, "Si": 19, "Y": 10}, "shows_crystalline_order": false, "formation_energy_ev_per_atom": -3.211, "r2scan_gap_ev": 4.673, "hse06_gap_ev": 5.748, "relaxation": {"converged": true, "steps": 8, "energy_change_ev": -0.123, "largest_force_left_ev_per_angstrom": 0.043}, "structure_from_the_learned_potential": {"cubic_cell_side_angstrom": 10.487, "positions_angstrom": {"O": [[6.949, 6.419, 3.768], [2.419, 7.147, 1.098], [9.979, 9.998, 3.785], [8.395, 5.45, 1.696], [1.91, 4.608, 4.756], [8.459, 6.117, 9.132], [5.864, 7.147, 9.105], [2.492, 0.551, 0.169], [8.644, 8.751, 9.457], [3.721, 10.327, 3.574], [5.711, 3.761, 0.604], [4.183, 4.869, 2.353], [4.445, 4.5, 5.834], [4.513, 7.716, 3.118], [2.187, 4.885, 7.291], [8.784, 4.06, 7.269], [4.001, 4.271, 9.164], [6.58, 7.913, 1.065], [5.691, 8.099, 5.393], [6.666, 4.321, 8.891], [10.422, 7.085, 0.105], [1.984, 8.911, 6.932], [10.353, 8.012, 5.483], [10.342, 2.085, 6.61], [9.403, 7.44, 3.182], [0.864, 5.29, 1.922], [7.167, 6.036, 6.788], [2.026, 1.156, 7.75], [1.338, 0.569, 2.365], [0.364, 2.382, 0.7], [4.521, 0.547, 6.367], [8.425, 0.936, 9.403], [3.29, 6.755, 8.721], [6.954, 8.967, 3.327], [5.257, 1.926, 9.088], [10.357, 2.309, 3.785], [10.48, 10.265, 0.192], [3.105, 6.735, 5.408], [10.337, 7.524, 7.942], [7.11, 10.45, 6.612], [5.484, 10.366, 1.747], [1.583, 5.188, 9.858], [6.646, 2.427, 6.219], [4.628, 8.837, 7.702], [6.461, 3.731, 3.145], [1.527, 8.271, 3.408], [1.425, 0.611, 5.128], [4.026, 8.957, 10.129], [6.042, 0.914, 4.227], [10.266, 10.128, 7.103], [9.074, 4.902, 4.138], [8.049, 10.117, 1.164], [4.465, 2.169, 2.428]], "Si": [[4.935, 0.751, 3.062], [1.213, 6.199, 0.61], [9.529, 7.383, 9.31], [3.003, 5.182, 5.864], [0.428, 8.614, 6.878], [8.486, 6.111, 3.189], [5.169, 3.627, 2.209], [4.407, 7.877, 9.016], [2.773, 5.243, 8.778], [5.988, 0.948, 5.869], [0.899, 0.835, 6.701], [6.784, 9.333, 1.753], [7.794, 5.118, 7.952], [5.353, 3.445, 9.492], [10.478, 8.432, 3.907], [1.04, 0.937, 0.745], [8.909, 10.198, 10.286], [0.508, 0.802, 3.759], [5.971, 7.78, 3.842]], "Y": [[8.361, 1.675, 7.47], [6.699, 5.98, 0.343], [2.717, 6.2, 3.179], [3.745, 0.374, 8.692], [9.898, 3.696, 2.073], [6.727, 8.27, 7.262], [3.097, 9.233, 1.655], [3.574, 9.004, 5.475], [6.446, 4.412, 5.182], [10.475, 3.96, 5.582]]}}, "structure_relaxed_by_dft": {"cubic_cell_side_angstrom": 10.487, "positions_angstrom": {"O": [[6.943, 6.42, 3.762], [2.427, 7.126, 1.1], [9.964, 9.991, 3.798], [8.376, 5.461, 1.694], [1.883, 4.61, 4.782], [8.468, 6.122, 9.144], [5.832, 7.15, 9.097], [2.491, 0.578, 0.174], [8.672, 8.726, 9.501], [3.721, 10.311, 3.529], [5.766, 3.756, 0.604], [4.224, 4.86, 2.338], [4.441, 4.532, 5.752], [4.519, 7.701, 3.11], [2.24, 4.886, 7.303], [8.797, 4.065, 7.27], [4.074, 4.345, 9.186], [6.597, 7.944, 1.073], [5.665, 8.083, 5.39], [6.706, 4.319, 8.884], [10.449, 7.047, 0.116], [1.988, 8.907, 6.933], [10.352, 7.99, 5.492], [10.28, 2.06, 6.58], [9.417, 7.432, 3.177], [0.875, 5.251, 1.911], [7.186, 6.053, 6.797], [1.971, 1.175, 7.754], [1.315, 0.571, 2.37], [0.292, 2.357, 0.702], [4.485, 0.544, 6.352], [8.413, 0.884, 9.42], [3.251, 6.808, 8.735], [6.954, 8.976, 3.36], [5.265, 1.955, 9.064], [10.33, 2.305, 3.769], [0.029, 10.25, 0.182], [3.08, 6.745, 5.389], [10.377, 7.509, 7.961], [7.079, 10.455, 6.62], [5.536, 10.383, 1.744], [1.621, 5.156, 9.865], [6.608, 2.425, 6.239], [4.632, 8.857, 7.694], [6.48, 3.69, 3.156], [1.525, 8.276, 3.425], [1.395, 0.617, 5.134], [4.009, 8.989, 10.119], [6.019, 0.93, 4.231], [10.259, 10.107, 7.111], [9.068, 4.907, 4.128], [8.123, 10.112, 1.227], [4.471, 2.165, 2.404]], "Si": [[4.939, 0.751, 3.047], [1.243, 6.161, 0.612], [9.555, 7.371, 9.329], [2.995, 5.201, 5.856], [0.44, 8.607, 6.882], [8.48, 6.117, 3.186], [5.197, 3.608, 2.2], [4.395, 7.907, 9.007], [2.812, 5.267, 8.782], [5.957, 0.948, 5.871], [0.864, 0.835, 6.697], [6.822, 9.351, 1.787], [7.81, 5.133, 7.952], [5.393, 3.457, 9.498], [10.478, 8.435, 3.918], [1.038, 0.944, 0.756], [8.937, 10.177, 10.315], [0.49, 0.794, 3.765], [5.964, 7.779, 3.838]], "Y": [[8.322, 1.662, 7.498], [6.659, 6.016, 0.349], [2.737, 6.174, 3.171], [3.73, 0.413, 8.656], [9.869, 3.678, 2.059], [6.703, 8.282, 7.233], [3.061, 9.245, 1.636], [3.543, 9.008, 5.443], [6.445, 4.389, 5.184], [10.464, 3.939, 5.564]]}}, "run_times": ["a learned potential's quench at 7 K/ps in LAMMPS, 4 melts to a run, 4 runs (399 atoms): 4,053 to 4,132 s each on 4 vCPUs (AMD EPYC).", "a learned potential's quench of 6 small cells in LAMMPS (82 atoms): 306 s on 4 vCPUs (AMD EPYC).", "r²SCAN relaxation, 6 runs (82 atoms): 29 to 74 s each on 16 vCPUs (AMD EPYC, Intel Xeon).", "r²SCAN single point, 6 runs (82 atoms): 5 to 11 s each on 16 vCPUs (AMD EPYC, Intel Xeon).", "HSE06 single point, 6 runs (82 atoms): 17 to 32 s each on 16 vCPUs (AMD EPYC)."]}